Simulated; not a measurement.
{"series": "Adsorption of RuCp2 on hydroxylated (0001) faces of semiconductors", "what_changes": "the compound", "about": "These values are gathered from the members' own records, and the series may have further members that aren't given here. A pair of members is compared in the methods that have both. The methods disagree on it if two put it in opposite orders, each by more than any stated margin, and it's otherwise too close to tell if one is within that margin. Signs are counted likewise. A percentage is null where the mean size is within the margin. Agreement between methods doesn't show that they're right.", "quantities": [{"quantity": "adsorption energy, in eV", "methods_and_checks": ["Plane-wave PAW DFT, with one adsorbate in a periodic slab's cell. A learned potential proposed the poses, r²SCAN+rVV10 relaxed the best, and the other functionals took its lowest structure, which they relaxed again on metals and left as it was elsewhere, so another form may be lower in them. Each value is for the lowest structure found in which the adsorbate stays whole, counted from the clean slab and the free adsorbate, and is negative for binding. A member that reacted in every start, or in effect in its lowest structure, is missing. Reactions weren't searched for and no barrier was calculated, so a member with no remark on a lower product may be only metastable too. Members can also differ in their cell, as each one's coverage shows, and unlike surfaces in their slab's thickness and in how fully they're ended."], "members": [{"member": "4H-SiC(0001), with one OH on each top Si atom", "note": "1.0 per nm²; no bond to the surface; its class is unchecked against measurements", "r²SCAN+rVV10": -0.55, "rev-vdW-DF2": -0.44, "RPBE-D3": -0.51, "HSE06-D3": -0.58, "ωB97M-V": -0.61}, {"member": "AlN(0001), with OH on three in four of the top Al atoms and H₂O on the rest", "note": "1.0 per nm²; no bond to the surface, with 1 O–H bond of the slab opened; counted from a metastable form of the clean slab; its class is unchecked against measurements", "r²SCAN+rVV10": -0.57, "rev-vdW-DF2": -0.46, "RPBE-D3": -0.53, "HSE06-D3": -0.61, "ωB97M-V": -0.63}, {"member": "GaN(0001), with OH on three in four of the top Ga atoms and H₂O on the rest", "note": "1.0 per nm²; no bond to the surface; counted from a metastable form of the clean slab; its class is unchecked against measurements", "r²SCAN+rVV10": -0.58, "rev-vdW-DF2": -0.46, "RPBE-D3": -0.54, "HSE06-D3": -0.61, "ωB97M-V": -0.61}, {"member": "hydroxylated wurtzite ZnO(0001), with 5.6 bridging OH per nm²", "note": "0.9 per nm²; no bond to the surface; its class is unchecked against measurements", "r²SCAN+rVV10": -0.78, "rev-vdW-DF2": -0.56, "RPBE-D3": -0.82, "HSE06-D3": -0.81, "ωB97M-V": -0.8}], "agreement": {"margin": 0.05, "all methods": {"on_each_member's_sign": {"agree": 4, "disagree": 0}, "on_each_pair's_order": {"agree": 3, "disagree": 0, "too_close_to_tell": 3}}, "rev-vdW-DF2 against r²SCAN+rVV10": {"on_each_member's_sign": {"agree": 4, "disagree": 0}, "on_each_pair's_order": {"agree": 3, "disagree": 0, "too_close_to_tell": 3}, "mean_difference": 0.14, "mean_absolute_difference_as_percent_of_the_mean_size": 22.6, "mean_absolute_difference_in_changes_between_members_as_percent_of_their_mean_size": 48.6}, "RPBE-D3 against r²SCAN+rVV10": {"on_each_member's_sign": {"agree": 4, "disagree": 0}, "on_each_pair's_order": {"agree": 3, "disagree": 0, "too_close_to_tell": 3}, "mean_difference": 0.02, "mean_absolute_difference_as_percent_of_the_mean_size": 6.5, "mean_absolute_difference_in_changes_between_members_as_percent_of_their_mean_size": 34.3}, "HSE06-D3 against r²SCAN+rVV10": {"on_each_member's_sign": {"agree": 4, "disagree": 0}, "on_each_pair's_order": {"agree": 3, "disagree": 0, "too_close_to_tell": 3}, "mean_difference": -0.0325, "mean_absolute_difference_as_percent_of_the_mean_size": 5.2, "mean_absolute_difference_in_changes_between_members_as_percent_of_their_mean_size": 4.3}, "ωB97M-V against r²SCAN+rVV10": {"on_each_member's_sign": {"agree": 4, "disagree": 0}, "on_each_pair's_order": {"agree": 3, "disagree": 0, "too_close_to_tell": 3}, "mean_difference": -0.0425, "mean_absolute_difference_as_percent_of_the_mean_size": 6.9, "mean_absolute_difference_in_changes_between_members_as_percent_of_their_mean_size": 21.4}}}]}